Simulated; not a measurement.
{"material": "C2/m TaAs₂(10-1) on F-43m AlP(110)", "family": "metals on semiconductors and insulators", "design": {"substrate": "AlP", "film": "TaAs2", "fit": 1}, "method": "One abrupt interface between two stoichiometric slabs in vacuum, at 0 K, with the film strained to the substrate. Indices are on the axes of each space group's standard setting. Each crystal was relaxed beforehand in r²SCAN+rVV10 in VASP. The learned potential PET-MAD ranked its faces and endings, and with D3 chose the arrangement, and but for magnetic metals and some other magnets set the film's thinning and inner displacements and each slab's far face, which DFT holds as they are. r²SCAN+rVV10 in our DFT code (PAW, 480 eV, dipole correction) relaxed up to 6 Å on each side of the interface, and the same atoms of each slab alone, for up to three pairs of endings. The values are those of the pair with the highest work of separation less the cost of its two cuts, which is the potential's less what the bare slabs gain in DFT. Band edges are those of the unstrained bulk crystals in HSE06, plus any spin–orbit shift from r²SCAN in VASP, lined up by the atoms' potentials in each slab's middle, and followed to the interface along any field there.", "check_against_measurements": {"summary": "The barriers were compared with published measurements on 249 pairs, whatever face was measured and with a pair's two barriers related by its measured gap, and were 0.45 eV off for electrons and 0.53 for holes (root mean square), with the largest misses on wide gaps. Their differences between two substrates under one metal beat predicting none, though for electrons only narrowly without the gaps of over 5 eV, but those between two metals on one substrate didn't: they were 0.44 eV off against 0.38, though 70% of those measured at 0.2 eV or more had the right sign. The works were compared with those of 62 pairs, mostly from liquid drops on ceramics or glass and then raised by 28% (the median by which the solid metals' calculated surface energies exceed their liquids' measured surface tensions), and were 0.76 J/m² too high on average, most of all on nitrides, SiC and diamond, and their differences were worse than predicting none (1.04 against 0.54 J/m²). The dipole is unchecked. Where two metals' barriers were calculated to differ by 0.65 eV or more, the measured difference was typically a third of that, so a ranking of metals is the calculation's, and may not hold in real contacts. The 25 electron barriers that were calculated at 0.6 eV or less, with 1.5 eV or more for holes, were 0.5 eV too low on average. About a fifth of the library was added after this comparison: most of its magnets, ordered alloys and semimetals, every crystal of over 24 atoms, and those with Pr, Nd or a noble gas. Eleven electron barriers with those metals, seven of them Cr's, were then 0.77 eV off, or 0.43 without Cr on BN, which was 2.2 eV too low. Three more were stopped unfinished.", "properties": {"electron barrier": {"bar": "missed, with an error in a change of substrate of 0.63 eV, against a bar of 0.40 and 1.31 for predicting no change", "least_change_taken_as_resolved": "0.65 eV"}, "hole barrier": {"bar": "missed, with an error in a change of substrate of 0.80 eV, against a bar of 0.40 and 1.71 for predicting no change", "least_change_taken_as_resolved": "0.8 eV"}}, "failed": {"a barrier's change between two metals on one substrate": "an error of 0.44 eV, against a bar of 0.40 and 0.38 for predicting no change", "work of separation": "an error in a change of 1.04 J/m², against a bar of 0.45 and 0.54 for predicting no change"}}, "known_limit": "Against measurements of liquid metals on crystals with a gap, this method's works of separation did worse than predicting no change. They are those of ideal, clean faces, and can be many times the measured ones, above all on diamond, SiC and nitrides. Our DFT code often warns that a k-mesh, which is shifted off Γ, lacks the crystal's symmetry. For 107 bulk crystals with that warning, the HSE06 gaps were within 0.1 eV of VASP's. Its effect on the slabs is untested.", "warnings": ["Nothing tests how far the two crystals would react in time, or whether this interface could be grown. Other faces, endings or oxygen contents can give very different values."], "caution": "Some of these results are doubtful; see the notes after them.", "substrate": {"formula": "AlP", "space_group": "F-43m", "lattice_lengths_A": [5.464, 5.464, 5.464], "face": "(110)", "cells_in_the_ending": 1, "outer_planes_before_relaxing": "AlP, AlP at 1.9 Å", "on_the_relaxed_bare_face": "each element's outermost atom lies at a depth of 0.0 Å for P and 0.6 Å for Al", "hse06_gap_eV": 2.27, "r2scan_rvv10_gap_without_spin_orbit_coupling_eV": 1.86, "spin_orbit_coupling_included": false, "bare_ionisation_energy_eV": 6.29, "bare_electron_affinity_eV": 4.03}, "film": {"formula": "TaAs2", "space_group": "C2/m", "lattice_lengths_A": [9.348, 3.406, 7.78], "face": "(10-1)", "cells_in_the_ending": 1, "outer_planes_before_relaxing": "As, As at 0.6 Å, Ta at 1.2 Å, Ta at 1.7 Å", "on_the_relaxed_bare_face": "each element's outermost atom lies at a depth of 0.0 Å for As and 1.2 Å for Ta", "note": "The lattice lengths are the unstrained crystal's, and the bare levels the strained film's.", "bare_work_function_eV": 4.99}, "fit": "5 cells of TaAs₂(10-1) on 7 of AlP(110), with [1-11] along [1-11], in 147.8 Å² and 260 atoms; the film is strained by +1.3% and −1.6% in the plane and +0.2% along its normal", "values": {"electron_barrier_eV": 0.73, "hole_barrier_eV": 1.53, "work_of_separation_J_per_m2": 0.76, "shortest_distance_across_A": 2.32, "interface_dipole_eV": 0.23}, "standard_errors": {}, "definitions": {"electron_barrier_eV": "The substrate's conduction edge less the Fermi level.", "hole_barrier_eV": "The Fermi level less the substrate's valence edge.", "work_of_separation_J_per_m2": "The energy to part the interface into two relaxed slabs, with the film still strained.", "shortest_distance_across_A": "The shortest distance between an atom of the substrate and one of the film.", "interface_dipole_eV": "How far joining raises the film's levels against the substrate's, from where a common vacuum level puts them."}, "search": ["the learned potential PET-MAD, with D3's dispersion, relaxed 32 placings, and has a work of separation of 0.94 J/m² for this one", "AlP ends, before relaxing and in one cell of its face, in AlP, AlP at 1.9 Å", "TaAs₂ ends, before relaxing and in one cell of its face, in As, As at 0.6 Å, Ta at 1.2 Å, Ta at 1.7 Å"], "other_endings": [], "bonding": "shortest distance across 2.32 Å (As–P, the film's atom first); contacts within 1.17 times their covalent radii and 0.7 Å of both atoms' shortest: As–P 2.7 per nm² at 2.32–2.42 Å, As–Al 4.1 per nm² at 2.43–2.77 Å, Ta–P 2.0 per nm² at 2.82–2.97 Å, Ta–Al 1.4 per nm² at 2.86–3.11 Å", "structure": {"cell_A": [[-7.727, 5.464, 0.0], [-11.59, -10.927, 0.0], [0.0, 0.0, 46.08]], "symbols": "Al P Al P Al P Al P Al P Al P Al P Al P Al P Al P Al P Al P Al P Al P Al P Al P Al P Al P Al P Al P Al P Al P Al P Al P Al P Al P Al P Al P Al P Al P Al P Al P Al P Al P Al P Al P Al P Al P Al P Al P Al P Al P Al P Al P Al P Al P Al P Al P Al P Al P Al P Al P Al P Al P Al P Al P Al P Al P Al P Al P Al P Al P Al P Al P Al P Al P Al P Al P Al P Al P As As Ta Ta As As As As Ta Ta As As As As Ta Ta As As As As Ta Ta As As As As Ta Ta As As As As Ta Ta As As As As Ta Ta As As As As Ta Ta As As As As Ta Ta As As As As Ta Ta As As As As Ta Ta As As As As Ta Ta As As As As Ta Ta As As As As Ta Ta As As As As Ta Ta As As As As Ta Ta As As As As Ta Ta As As As As Ta Ta As As As As Ta Ta As As As As Ta Ta As As", "substrate_atoms": 140, "positions_from_the_learned_potential_A": [[-13.53, -3.14, 7.23], [-15.46, -4.24, 6.62], [-15.45, -5.46, 8.64], [-13.52, -1.36, 8.73], [-13.52, -2.75, 10.67], [-15.45, -4.12, 10.63], [-15.45, -5.46, 12.58], [-13.52, -1.37, 12.58], [-13.52, -2.73, 14.51], [-15.45, -4.1, 14.51], [-15.45, -5.46, 16.44], [-13.52, -1.37, 16.44], [-13.52, -2.73, 18.37], [-15.45, -4.1, 18.37], [-15.49, -5.41, 20.36], [-13.55, -1.43, 20.32], [-13.56, -2.71, 22.35], [-15.52, -4.1, 22.4], [-15.72, -5.61, 24.25], [-13.4, -1.5, 24.36], [-9.66, -3.14, 7.23], [-11.6, -4.24, 6.62], [-11.59, -5.46, 8.64], [-9.66, -1.36, 8.73], [-9.66, -2.75, 10.67], [-11.59, -4.12, 10.63], [-11.59, -5.46, 12.58], [-9.66, -1.37, 12.58], [-9.66, -2.73, 14.51], [-11.59, -4.1, 14.51], [-11.59, -5.46, 16.44], [-9.66, -1.37, 16.44], [-9.66, -2.73, 18.37], [-11.59, -4.1, 18.37], [-11.61, -5.52, 20.22], [-9.63, -1.35, 20.26], [-9.52, -2.87, 22.06], [-11.6, -3.93, 21.9], [-11.51, -5.11, 23.81], [-9.38, -1.76, 24.04], [-9.66, 2.33, 7.23], [-11.6, 1.22, 6.62], [-11.59, 0.0, 8.64], [-1.93, -1.36, 8.73], [-9.66, 2.72, 10.67], [-11.59, 1.34, 10.63], [-11.59, 0.0, 12.58], [-1.93, -1.37, 12.58], [-9.66, 2.73, 14.51], [-11.59, 1.37, 14.51], [-11.59, 0.0, 16.44], [-1.93, -1.37, 16.44], [-9.66, 2.73, 18.37], [-11.59, 1.37, 18.37], [-11.63, -0.07, 20.24], [-1.94, -1.3, 20.25], [-9.71, 2.58, 21.96], [-11.6, 1.25, 22.17], [-11.4, -0.49, 23.74], [-2.22, -1.47, 23.74], [-5.8, -3.14, 7.23], [-7.73, -4.24, 6.62], [-7.73, -5.46, 8.64], [-5.8, -1.36, 8.73], [-5.79, -2.75, 10.67], [-7.73, -4.12, 10.63], [-7.73, -5.46, 12.58], [-5.8, -1.37, 12.58], [-5.8, -2.73, 14.51], [-7.73, -4.1, 14.51], [-7.73, -5.46, 16.44], [-5.8, -1.37, 16.44], [-5.8, -2.73, 18.37], [-7.73, -4.1, 18.37], [-7.7, -5.52, 20.24], [-5.73, -1.37, 20.36], [-5.74, -2.74, 22.32], [-7.57, -4.16, 22.12], [-7.45, -5.47, 24.06], [-5.85, -1.21, 24.21], [-5.8, 2.33, 7.23], [-7.73, 1.22, 6.62], [-7.73, 0.0, 8.64], [-5.8, 4.1, 8.73], [-5.79, 2.72, 10.67], [-7.73, 1.34, 10.63], [-7.73, 0.0, 12.58], [-17.39, -6.83, 12.58], [-5.8, 2.73, 14.51], [-7.73, 1.37, 14.51], [-7.73, 0.0, 16.44], [-17.39, -6.83, 16.44], [-5.8, 2.73, 18.37], [-7.73, 1.37, 18.37], [-7.68, -0.05, 20.26], [-5.79, 4.08, 20.36], [-5.87, 2.66, 22.29], [-7.77, 1.33, 22.15], [-7.88, 0.08, 24.13], [-6.16, 3.99, 24.24], [-13.53, -8.6, 7.23], [-3.87, 1.22, 6.62], [-3.86, 0.0, 8.64], [-13.52, -6.83, 8.73], [-13.52, -8.21, 10.67], [-3.86, 1.34, 10.63], [-3.86, 0.0, 12.58], [-13.52, -6.83, 12.58], [-13.52, -8.2, 14.51], [-3.86, 1.37, 14.51], [-3.86, 0.0, 16.44], [-13.52, -6.83, 16.44], [-13.52, -8.2, 18.37], [-3.86, 1.37, 18.37], [-3.86, 0.09, 20.41], [-13.58, -6.82, 20.31], [-13.56, -8.16, 22.27], [-3.87, 1.37, 22.5], [-3.88, 0.03, 24.66], [-13.44, -6.53, 24.04], [-9.66, -8.6, 7.23], [-11.6, -9.7, 6.62], [-11.59, -10.92, 8.64], [-9.66, -6.83, 8.73], [-9.66, -8.21, 10.67], [-11.59, -9.59, 10.63], [0.0, 0.0, 12.58], [-9.66, -6.83, 12.58], [-9.66, -8.2, 14.51], [-11.59, -9.56, 14.51], [0.0, 0.0, 16.44], [-9.66, -6.83, 16.44], [-9.66, -8.2, 18.37], [-11.59, -9.56, 18.37], [-19.29, -5.45, 20.29], [-9.66, -6.84, 20.35], [-9.66, -8.09, 22.39], [-11.59, -9.44, 22.16], [-0.29, -0.14, 23.78], [-9.59, -6.44, 24.16], [-10.07, -2.12, 39.46], [-5.12, -3.42, 38.98], [-2.91, -2.22, 38.28], [-8.56, -0.77, 37.73], [-6.94, -2.91, 37.41], [-9.82, 1.29, 36.54], [-4.09, -1.91, 35.93], [-7.72, -1.0, 35.25], [-6.18, -3.12, 34.76], [-2.51, -0.58, 34.17], [-9.47, -0.52, 33.64], [-4.61, -1.79, 32.99], [-7.35, -2.8, 32.29], [-10.21, 1.38, 31.63], [-8.67, -0.74, 31.1], [-5.8, -1.47, 30.51], [-4.25, -3.6, 30.06], [-7.9, -2.66, 29.3], [-9.84, -0.43, 28.66], [-4.98, -1.65, 27.92], [-11.12, 1.76, 27.62], [-8.26, 0.95, 26.87], [-6.81, -1.23, 26.34], [-9.53, 3.04, 25.8], [-10.84, -5.4, 39.46], [-13.62, -1.23, 38.98], [-11.41, -0.04, 38.28], [-9.33, -4.05, 37.73], [-7.71, -6.19, 37.41], [-10.59, -1.99, 36.54], [-12.59, 0.28, 35.93], [-8.49, -4.28, 35.25], [-6.95, -6.4, 34.76], [-11.01, 1.61, 34.17], [-10.24, -3.8, 33.64], [-5.38, -5.07, 32.99], [-8.12, -6.08, 32.29], [-10.99, -1.89, 31.63], [-9.44, -4.02, 31.1], [-6.57, -4.74, 30.48], [-12.74, -1.4, 29.99], [-8.66, -5.96, 29.3], [-10.58, -3.71, 28.64], [-5.8, -4.91, 27.83], [-12.0, -1.64, 27.46], [-9.18, -2.31, 26.74], [-7.67, -4.42, 26.25], [-10.53, -0.05, 25.93], [-11.62, -8.67, 39.46], [-14.39, -4.51, 38.98], [-12.18, -3.32, 38.28], [-10.1, -7.32, 37.73], [-16.21, -4.0, 37.41], [-11.36, -5.27, 36.54], [-13.36, -3.0, 35.93], [-9.26, -7.56, 35.25], [-15.45, -4.21, 34.76], [-11.78, -1.67, 34.17], [-11.02, -7.07, 33.64], [-13.88, -2.88, 32.99], [-16.62, -3.9, 32.29], [-11.76, -5.17, 31.63], [-10.21, -7.29, 31.1], [-15.05, -2.55, 30.53], [-13.52, -4.66, 30.1], [-17.13, -3.78, 29.4], [-11.4, -6.98, 28.77], [-14.3, -2.84, 27.93], [-12.67, -4.92, 27.66], [-9.88, -5.79, 26.83], [-8.36, -7.86, 26.29], [-11.32, -3.66, 25.78], [-8.53, 4.44, 39.46], [-15.16, -7.79, 38.98], [-12.95, -6.59, 38.28], [-18.6, -5.14, 37.73], [-5.39, 3.65, 37.41], [-12.14, -8.54, 36.54], [-14.14, -6.28, 35.93], [-17.76, -5.37, 35.25], [-16.22, -7.49, 34.76], [-12.56, -4.95, 34.17], [-11.79, -10.35, 33.64], [-14.65, -6.16, 32.99], [-5.81, 3.75, 32.29], [-12.53, -8.45, 31.63], [-18.71, -5.11, 31.1], [-15.83, -5.84, 30.58], [-14.31, -7.97, 30.12], [-6.29, 3.86, 29.34], [-12.14, -10.32, 28.75], [-14.98, -6.08, 28.07], [-13.5, -8.29, 27.7], [-10.63, -8.9, 27.07], [-16.68, -5.37, 26.49], [-12.23, -6.92, 26.0], [-9.3, 1.16, 39.46], [-4.35, -0.14, 38.98], [-2.13, 1.06, 38.28], [-7.78, 2.51, 37.73], [-6.16, 0.37, 37.41], [-1.32, -0.89, 36.54], [-3.32, 1.37, 35.93], [-6.95, 2.28, 35.25], [-5.4, 0.16, 34.76], [-13.33, -8.23, 34.17], [-8.7, 2.76, 33.64], [-3.83, 1.49, 32.99], [-6.58, 0.47, 32.29], [-1.71, -0.8, 31.63], [-7.89, 2.54, 31.1], [-5.02, 1.79, 30.53], [-3.48, -0.32, 30.01], [-7.11, 0.6, 29.32], [-8.99, 2.88, 28.67], [-4.26, 1.55, 27.9], [-2.62, -0.51, 27.5], [-7.37, 4.22, 26.87], [-5.95, 2.0, 26.14], [-12.69, -10.05, 25.83]], "relaxed_positions_A": [[-13.53, -3.14, 7.23], [-15.46, -4.24, 6.62], [-15.45, -5.46, 8.64], [-13.52, -1.36, 8.73], [-13.52, -2.75, 10.67], [-15.45, -4.12, 10.63], [-15.45, -5.46, 12.58], [-13.52, -1.37, 12.58], [-13.52, -2.73, 14.51], [-15.45, -4.1, 14.51], [-15.45, -5.46, 16.44], [-13.52, -1.37, 16.44], [-13.52, -2.73, 18.37], [-15.45, -4.1, 18.37], [-15.5, -5.41, 20.36], [-13.54, -1.45, 20.34], [-13.54, -2.7, 22.39], [-15.5, -4.09, 22.39], [-15.77, -5.54, 24.29], [-13.34, -1.48, 24.42], [-9.66, -3.14, 7.23], [-11.6, -4.24, 6.62], [-11.59, -5.46, 8.64], [-9.66, -1.36, 8.73], [-9.66, -2.75, 10.67], [-11.59, -4.12, 10.63], [-11.59, -5.46, 12.58], [-9.66, -1.37, 12.58], [-9.66, -2.73, 14.51], [-11.59, -4.1, 14.51], [-11.59, -5.46, 16.44], [-9.66, -1.37, 16.44], [-9.66, -2.73, 18.37], [-11.59, -4.1, 18.37], [-11.62, -5.52, 20.24], [-9.62, -1.36, 20.28], [-9.51, -2.86, 22.1], [-11.58, -3.96, 21.96], [-11.56, -5.14, 23.89], [-9.36, -1.74, 24.09], [-9.66, 2.33, 7.23], [-11.6, 1.22, 6.62], [-11.59, 0.0, 8.64], [-1.93, -1.36, 8.73], [-9.66, 2.72, 10.67], [-11.59, 1.34, 10.63], [-11.59, 0.0, 12.58], [-1.93, -1.37, 12.58], [-9.66, 2.73, 14.51], [-11.59, 1.37, 14.51], [-11.59, 0.0, 16.44], [-1.93, -1.37, 16.44], [-9.66, 2.73, 18.37], [-11.59, 1.37, 18.37], [-11.62, -0.07, 20.26], [-1.94, -1.3, 20.25], [-9.68, 2.59, 21.99], [-11.58, 1.27, 22.18], [-11.36, -0.44, 23.77], [-2.2, -1.48, 23.79], [-5.8, -3.14, 7.23], [-7.73, -4.24, 6.62], [-7.73, -5.46, 8.64], [-5.8, -1.36, 8.73], [-5.79, -2.75, 10.67], [-7.73, -4.12, 10.63], [-7.73, -5.46, 12.58], [-5.8, -1.37, 12.58], [-5.8, -2.73, 14.51], [-7.73, -4.1, 14.51], [-7.73, -5.46, 16.44], [-5.8, -1.37, 16.44], [-5.8, -2.73, 18.37], [-7.73, -4.1, 18.37], [-7.68, -5.51, 20.25], [-5.72, -1.37, 20.36], [-5.73, -2.73, 22.33], [-7.56, -4.15, 22.14], [-7.4, -5.45, 24.08], [-5.87, -1.23, 24.24], [-5.8, 2.33, 7.23], [-7.73, 1.22, 6.62], [-7.73, 0.0, 8.64], [-5.8, 4.1, 8.73], [-5.79, 2.72, 10.67], [-7.73, 1.34, 10.63], [-7.73, 0.0, 12.58], [-17.39, -6.83, 12.58], [-5.8, 2.73, 14.51], [-7.73, 1.37, 14.51], [-7.73, 0.0, 16.44], [-17.39, -6.83, 16.44], [-5.8, 2.73, 18.37], [-7.73, 1.37, 18.37], [-7.68, -0.04, 20.29], [-5.79, 4.08, 20.36], [-5.86, 2.69, 22.33], [-7.75, 1.32, 22.19], [-7.84, 0.12, 24.22], [-6.19, 4.09, 24.2], [-13.53, -8.6, 7.23], [-3.87, 1.22, 6.62], [-3.86, 0.0, 8.64], [-13.52, -6.83, 8.73], [-13.52, -8.21, 10.67], [-3.86, 1.34, 10.63], [-3.86, 0.0, 12.58], [-13.52, -6.83, 12.58], [-13.52, -8.2, 14.51], [-3.86, 1.37, 14.51], [-3.86, 0.0, 16.44], [-13.52, -6.83, 16.44], [-13.52, -8.2, 18.37], [-3.86, 1.37, 18.37], [-3.86, 0.1, 20.44], [-13.59, -6.82, 20.32], [-13.61, -8.14, 22.28], [-3.89, 1.36, 22.54], [-3.89, -0.01, 24.75], [-13.49, -6.51, 24.07], [-9.66, -8.6, 7.23], [-11.6, -9.7, 6.62], [-11.59, -10.92, 8.64], [-9.66, -6.83, 8.73], [-9.66, -8.21, 10.67], [-11.59, -9.59, 10.63], [0.0, 0.0, 12.58], [-9.66, -6.83, 12.58], [-9.66, -8.2, 14.51], [-11.59, -9.56, 14.51], [0.0, 0.0, 16.44], [-9.66, -6.83, 16.44], [-9.66, -8.2, 18.37], [-11.59, -9.56, 18.37], [-19.29, -5.45, 20.3], [-9.65, -6.83, 20.33], [-9.66, -8.11, 22.33], [-11.63, -9.4, 22.14], [-0.31, -0.07, 23.77], [-9.56, -6.46, 24.13], [-10.08, -2.18, 39.52], [-5.13, -3.48, 39.03], [-2.92, -2.28, 38.33], [-8.57, -0.83, 37.79], [-6.95, -2.97, 37.47], [-9.83, 1.23, 36.6], [-4.11, -1.97, 35.98], [-7.73, -1.06, 35.31], [-6.19, -3.18, 34.82], [-2.53, -0.64, 34.23], [-9.48, -0.58, 33.69], [-4.62, -1.85, 33.05], [-7.36, -2.86, 32.34], [-10.23, 1.32, 31.69], [-8.68, -0.8, 31.16], [-5.8, -1.53, 30.57], [-4.26, -3.64, 30.11], [-7.9, -2.71, 29.38], [-9.89, -0.46, 28.72], [-5.0, -1.7, 27.97], [-11.2, 1.66, 27.65], [-8.25, 0.89, 26.95], [-6.85, -1.27, 26.4], [-9.52, 2.98, 25.84], [-10.86, -5.46, 39.52], [-13.63, -1.29, 39.03], [-11.42, -0.1, 38.33], [-9.34, -4.11, 37.79], [-7.72, -6.25, 37.47], [-10.6, -2.05, 36.6], [-12.6, 0.22, 35.98], [-8.5, -4.34, 35.31], [-6.96, -6.46, 34.82], [-11.02, 1.55, 34.23], [-10.26, -3.85, 33.69], [-5.39, -5.12, 33.05], [-8.14, -6.14, 32.34], [-11.0, -1.95, 31.69], [-9.45, -4.07, 31.16], [-6.57, -4.79, 30.54], [-12.77, -1.47, 30.05], [-8.69, -6.0, 29.38], [-10.62, -3.73, 28.71], [-5.85, -4.97, 27.92], [-12.07, -1.69, 27.52], [-9.2, -2.36, 26.84], [-7.72, -4.5, 26.33], [-10.47, -0.12, 26.01], [-11.63, -8.73, 39.52], [-14.4, -4.57, 39.03], [-12.19, -3.37, 38.33], [-10.11, -7.38, 37.79], [-16.22, -4.06, 37.47], [-11.38, -5.32, 36.6], [-13.38, -3.06, 35.98], [-9.28, -7.61, 35.31], [-15.46, -4.27, 34.82], [-11.8, -1.73, 34.23], [-11.03, -7.13, 33.69], [-13.89, -2.94, 33.05], [-16.64, -3.96, 32.34], [-11.77, -5.23, 31.69], [-10.22, -7.35, 31.16], [-15.07, -2.6, 30.58], [-13.54, -4.69, 30.14], [-17.15, -3.83, 29.46], [-11.45, -6.99, 28.8], [-14.34, -2.89, 27.94], [-12.73, -4.9, 27.69], [-9.95, -5.72, 26.91], [-8.73, -7.97, 25.82], [-11.32, -3.68, 25.83], [-8.54, 4.38, 39.52], [-15.18, -7.85, 39.03], [-12.96, -6.65, 38.33], [-18.61, -5.2, 37.79], [-5.4, 3.59, 37.47], [-12.15, -8.6, 36.6], [-14.15, -6.34, 35.98], [-17.78, -5.43, 35.31], [-16.23, -7.55, 34.82], [-12.57, -5.01, 34.23], [-11.8, -10.41, 33.69], [-14.66, -6.22, 33.05], [-5.82, 3.69, 32.34], [-12.54, -8.51, 31.69], [-18.72, -5.17, 31.16], [-15.83, -5.9, 30.63], [-14.32, -8.03, 30.17], [-6.31, 3.82, 29.42], [-12.19, -10.39, 28.79], [-15.02, -6.16, 28.12], [-13.55, -8.35, 27.72], [-10.68, -8.92, 27.17], [-16.71, -5.38, 26.57], [-12.28, -6.93, 26.05], [-9.31, 1.1, 39.52], [-4.36, -0.2, 39.03], [-2.15, 1.0, 38.33], [-7.8, 2.45, 37.79], [-6.18, 0.31, 37.47], [-1.33, -0.95, 36.6], [-3.33, 1.31, 35.98], [-6.96, 2.22, 35.31], [-5.42, 0.1, 34.82], [-13.34, -8.28, 34.23], [-8.71, 2.7, 33.69], [-3.85, 1.43, 33.05], [-6.59, 0.42, 32.34], [-1.73, -0.86, 31.69], [-7.91, 2.48, 31.16], [-5.02, 1.73, 30.6], [-3.5, -0.38, 30.06], [-7.12, 0.54, 29.41], [-9.02, 2.83, 28.69], [-4.3, 1.49, 27.99], [-2.65, -0.57, 27.54], [-7.4, 4.18, 26.92], [-5.92, 2.0, 26.21], [-12.66, -10.1, 25.9]], "largest_force_eV_per_A": 0.057}, "notes_on_the_results": {"warnings": ["TaAs₂ has few states at its Fermi level, which its faces, strain or doping can therefore move, and it's calculated without spin–orbit coupling."]}, "run_times": ["structure search with the learned potential PET-MAD and D3 (260 atoms): 455 s on 16 vCPUs (AMD EPYC).", "r²SCAN+rVV10 potentials and edges of a bulk crystal in our DFT code (2 atoms): 12 s on 16 vCPUs (AMD EPYC).", "HSE06 band edges of a bulk crystal in our DFT code (2 atoms): 4 s on 16 vCPUs (AMD EPYC).", "r²SCAN+rVV10 relaxation of a slab in our DFT code, 3 runs (120 to 260 atoms): 44 to 2,784 s each on 16 vCPUs (AMD EPYC).", "r²SCAN+rVV10 single point of a slab in our DFT code (260 atoms): 533 s on 60 vCPUs (AMD EPYC).", "r²SCAN+rVV10 single point of a slab in our DFT code, 2 runs (120 to 140 atoms): 163 to 324 s each on 16 vCPUs (AMD EPYC, Intel Xeon)."]}